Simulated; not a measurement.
{"material": "Cmce Ba₅Sb₄(100) on P4₂/mnm MgF₂(100)", "family": "junctions of semiconductors and insulators", "design": {"substrate": "MgF2", "film": "Ba5Sb4", "fit": 1}, "method": "One abrupt interface between two stoichiometric slabs in vacuum, at 0 K, with the film strained to the substrate. Indices are on the axes of each space group's standard setting. Each crystal was relaxed beforehand in r²SCAN+rVV10 in VASP. The learned potential PET-MAD ranked its faces and endings, and with D3 chose the arrangement, and but for magnetic metals and some other magnets set the film's thinning and inner displacements and each slab's far face, which DFT holds as they are. r²SCAN+rVV10 in our DFT code (PAW, 480 eV, dipole correction) relaxed up to 6 Å on each side of the interface, and the same atoms of each slab alone, for up to three pairs of endings. The values are those of the pair with the highest work of separation less the cost of its two cuts, which is the potential's less what the bare slabs gain in DFT. Band edges are those of the unstrained bulk crystals in HSE06, plus any spin–orbit shift from r²SCAN in VASP, lined up by the atoms' potentials in each slab's middle, and followed to the interface along any field there.", "check_against_measurements": {"summary": "The valence offsets were compared with published measurements on 103 pairs, whatever face was measured, and the conduction offsets on 40, many of them derived from measured gaps. They were 0.91 and 0.93 eV off (root mean square). Half of the valence offsets were within 0.38 eV, but 19 missed by over 1 eV, and the worst by 3.9 eV. Sorted afterwards, those with a face that is said to be made neutral by a partly filled plane, or with a warning of a field, did no better than predicting no change, and those with a gap of over 6 eV were about 1.2 eV off. The work and the dipole are unchecked. About a fifth of the library was added after this comparison: most of its magnets, ordered alloys and semimetals, every crystal of over 24 atoms, and those with Pr, Nd or a noble gas.", "properties": {"valence offset": {"bar": "missed, with a mean error in a change of 0.92 eV, against a bar of 0.35 and 1.76 for predicting no change", "least_change_taken_as_resolved": "0.95 eV"}, "conduction offset": {"bar": "missed, with a mean error in a change of 0.70 eV, against a bar of 0.35 and 1.42 for predicting no change", "least_change_taken_as_resolved": "0.95 eV"}}}, "known_limit": "Our DFT code often warns that a k-mesh, which is shifted off Γ, lacks the crystal's symmetry. For 107 bulk crystals with that warning, the HSE06 gaps were within 0.1 eV of VASP's. Its effect on the slabs is untested.", "warnings": ["Nothing tests how far the two crystals would react in time, or whether this interface could be grown. Other faces, endings or oxygen contents can give very different values."], "substrate": {"formula": "MgF2", "space_group": "P4_2/mnm", "lattice_lengths_A": [4.586, 4.586, 3.027], "face": "(100)", "cells_in_the_ending": 1, "outer_planes_before_relaxing": "F, Mg at 0.9 Å, F at 1.8 Å, F at 2.3 Å", "on_the_relaxed_bare_face": "each element's outermost atom lies at a depth of 0.0 Å for F and 1.0 Å for Mg", "hse06_gap_eV": 9.63, "r2scan_rvv10_gap_without_spin_orbit_coupling_eV": 8.14, "spin_orbit_coupling_included": false, "bare_ionisation_energy_eV": 11.62, "bare_electron_affinity_eV": 1.98}, "film": {"formula": "Ba5Sb4", "space_group": "Cmce", "lattice_lengths_A": [17.812, 9.064, 9.107], "face": "(100)", "cells_in_the_ending": 1, "outer_planes_before_relaxing": "Sb₂, Ba₄ at 0.9 Å", "on_the_relaxed_bare_face": "each element's outermost atom lies at a depth of 0.0 Å for Sb and 0.8 Å for Ba", "note": "The lattice lengths are the unstrained crystal's, and the bare levels the strained film's.", "hse06_gap_eV": 0.71, "r2scan_rvv10_gap_without_spin_orbit_coupling_eV": 0.46, "spin_orbit_coupling_included": true, "bare_ionisation_energy_eV": 4.5, "bare_electron_affinity_eV": 3.79}, "fit": "1 cell of Ba₅Sb₄(100) on 6 of MgF₂(100), with [010] along [001], in 83.3 Å² and 198 atoms; the film is strained by +0.7% and +0.2% in the plane and −0.2% along its normal", "values": {"valence_offset_eV": 6.9, "conduction_offset_eV": -2.02, "work_of_separation_J_per_m2": 0.77, "shortest_distance_across_A": 2.57, "interface_dipole_eV": -0.21, "alignment": "straddling (type I), with the lower conduction edge in Ba₅Sb₄ and the higher valence edge in Ba₅Sb₄"}, "standard_errors": {}, "definitions": {"valence_offset_eV": "The film's valence edge less the substrate's.", "conduction_offset_eV": "The film's conduction edge less the substrate's.", "work_of_separation_J_per_m2": "The energy to part the interface into two relaxed slabs, with the film still strained.", "shortest_distance_across_A": "The shortest distance between an atom of the substrate and one of the film.", "interface_dipole_eV": "How far joining raises the film's levels against the substrate's, from where a common vacuum level puts them."}, "search": ["the learned potential PET-MAD, with D3's dispersion, relaxed 32 placings, and has a work of separation of 0.80 J/m² for this one", "MgF₂ ends, before relaxing and in one cell of its face, in F, Mg at 0.9 Å, F at 1.8 Å, F at 2.3 Å", "Ba₅Sb₄ ends, before relaxing and in one cell of its face, in Sb₂, Ba₄ at 0.9 Å"], "other_endings": [], "bonding": "shortest distance across 2.57 Å (Ba–F, the film's atom first); contacts within 1.17 times their covalent radii and 0.7 Å of both atoms' shortest: Ba–F 6.0 per nm² at 2.57–2.98 Å, Sb–Mg 2.4 per nm² at 2.86–2.91 Å", "structure": {"cell_A": [[9.08, 0.0, 0.0], [0.0, 9.173, 0.0], [0.0, 0.0, 57.6]], "symbols": "F Mg F F Mg F F Mg F F Mg F F Mg F F Mg F F Mg F F Mg F F Mg F F Mg F F Mg F F Mg F F Mg F F Mg F F Mg F F Mg F F Mg F F Mg F F Mg F F Mg F F Mg F F Mg F F Mg F F Mg F F Mg F F Mg F F Mg F F Mg F F Mg F F Mg F F Mg F F Mg F F Mg F F Mg F F Mg F F Mg F F Mg F F Mg F F Mg F F Mg F F Mg F F Mg F F Mg F F Mg F F Mg F F Mg F F Mg F F Mg F Sb Sb Ba Ba Ba Ba Ba Ba Sb Sb Sb Sb Ba Ba Ba Ba Sb Sb Sb Sb Ba Ba Ba Ba Ba Ba Sb Sb Sb Sb Ba Ba Ba Ba Sb Sb Sb Sb Ba Ba Ba Ba Ba Ba Sb Sb Sb Sb Ba Ba Ba Ba Sb Sb", "substrate_atoms": 144, "positions_from_the_learned_potential_A": [[9.08, 1.64, 6.64], [1.51, 2.24, 7.62], [9.08, 3.31, 8.47], [1.51, 0.95, 9.08], [9.08, 0.0, 9.96], [1.51, 3.66, 10.85], [0.0, 1.37, 11.37], [1.51, 2.29, 12.27], [0.0, 3.2, 13.17], [1.51, 0.9, 13.66], [0.0, 0.0, 14.56], [1.51, 3.68, 15.47], [0.0, 1.39, 15.95], [1.51, 2.29, 16.85], [0.0, 3.2, 17.76], [1.51, 0.9, 18.24], [0.0, 0.0, 19.15], [1.51, 3.71, 20.08], [0.0, 1.39, 20.58], [1.52, 2.35, 21.45], [9.06, 3.21, 22.42], [1.54, 0.89, 22.76], [0.03, 0.01, 23.63], [1.7, 3.29, 24.5], [9.08, 6.22, 6.64], [1.51, 6.82, 7.62], [9.08, 7.89, 8.47], [1.51, 5.54, 9.08], [9.08, 4.59, 9.96], [1.51, 8.25, 10.85], [0.0, 5.96, 11.37], [1.51, 6.88, 12.27], [0.0, 7.78, 13.17], [1.51, 5.49, 13.66], [0.0, 4.59, 14.56], [1.51, 8.27, 15.47], [0.0, 5.97, 15.95], [1.51, 6.88, 16.85], [0.0, 7.78, 17.76], [1.51, 5.49, 18.24], [0.0, 4.59, 19.15], [1.51, 8.25, 20.06], [9.05, 5.95, 20.57], [1.51, 6.82, 21.4], [0.05, 7.75, 22.38], [1.51, 5.46, 22.87], [0.06, 4.53, 23.93], [1.47, 0.01, 25.02], [3.03, 1.64, 6.64], [4.54, 2.24, 7.62], [3.03, 3.31, 8.47], [4.54, 0.95, 9.08], [3.03, 0.0, 9.96], [4.54, 3.66, 10.85], [3.03, 1.37, 11.37], [4.54, 2.29, 12.27], [3.03, 3.2, 13.17], [4.54, 0.9, 13.66], [3.03, 0.0, 14.56], [4.54, 3.68, 15.47], [3.03, 1.39, 15.95], [4.54, 2.29, 16.85], [3.03, 3.2, 17.76], [4.54, 0.9, 18.24], [3.03, 0.0, 19.15], [4.55, 3.67, 20.06], [3.02, 1.38, 20.55], [4.54, 2.25, 21.43], [3.11, 3.23, 22.35], [4.51, 0.93, 22.96], [3.0, 9.13, 23.73], [4.55, 4.37, 25.01], [3.03, 6.22, 6.64], [4.54, 6.82, 7.62], [3.03, 7.89, 8.47], [4.54, 5.54, 9.08], [3.03, 4.59, 9.96], [4.54, 8.25, 10.85], [3.03, 5.96, 11.37], [4.54, 6.88, 12.27], [3.03, 7.78, 13.17], [4.54, 5.49, 13.66], [3.03, 4.59, 14.56], [4.54, 8.27, 15.47], [3.03, 5.97, 15.95], [4.54, 6.88, 16.85], [3.03, 7.78, 17.76], [4.54, 5.49, 18.24], [3.03, 4.59, 19.15], [4.54, 8.29, 20.09], [3.05, 5.96, 20.55], [4.54, 6.92, 21.46], [2.95, 7.76, 22.36], [4.52, 5.52, 22.83], [3.01, 4.59, 23.78], [4.35, 7.99, 24.56], [6.05, 1.64, 6.64], [7.57, 2.24, 7.62], [6.05, 3.31, 8.47], [7.57, 0.95, 9.08], [6.05, 0.0, 9.96], [7.57, 3.66, 10.85], [6.05, 1.37, 11.37], [7.57, 2.29, 12.27], [6.05, 3.2, 13.17], [7.57, 0.9, 13.66], [6.05, 0.0, 14.56], [7.57, 3.68, 15.47], [6.05, 1.39, 15.95], [7.57, 2.29, 16.85], [6.05, 3.2, 17.76], [7.57, 0.9, 18.24], [6.05, 0.0, 19.15], [7.56, 3.68, 20.09], [6.07, 1.35, 20.59], [7.57, 2.29, 21.47], [6.02, 3.17, 22.39], [7.56, 0.99, 22.98], [6.02, 9.13, 23.96], [7.47, 3.86, 24.77], [6.05, 6.22, 6.64], [7.57, 6.82, 7.62], [6.05, 7.89, 8.47], [7.57, 5.54, 9.08], [6.05, 4.59, 9.96], [7.57, 8.25, 10.85], [6.05, 5.96, 11.37], [7.57, 6.88, 12.27], [6.05, 7.78, 13.17], [7.57, 5.49, 13.66], [6.05, 4.59, 14.56], [7.57, 8.27, 15.47], [6.05, 5.97, 15.95], [7.57, 6.88, 16.85], [6.05, 7.78, 17.76], [7.57, 5.49, 18.24], [6.05, 4.59, 19.15], [7.57, 8.27, 20.09], [6.06, 5.96, 20.6], [7.56, 6.88, 21.49], [6.06, 7.82, 22.43], [7.57, 5.57, 22.98], [6.02, 4.56, 23.67], [7.74, 8.34, 24.7], [1.04, 5.72, 50.96], [5.58, 1.14, 50.96], [8.44, 8.6, 50.07], [3.9, 7.43, 50.08], [2.73, 2.85, 50.07], [7.26, 4.02, 50.07], [1.04, 5.72, 47.49], [5.58, 1.14, 47.49], [2.06, 0.11, 47.58], [0.04, 2.17, 47.58], [4.57, 4.7, 47.57], [6.6, 6.76, 47.58], [2.59, 2.67, 44.94], [7.12, 4.19, 44.95], [8.58, 8.78, 44.95], [4.04, 7.26, 44.94], [1.04, 5.72, 44.01], [5.58, 1.14, 44.01], [5.58, 5.72, 42.19], [1.04, 1.14, 42.19], [4.04, 8.78, 41.25], [8.58, 7.26, 41.25], [7.13, 2.67, 41.25], [2.58, 4.19, 41.25], [5.58, 5.72, 38.65], [1.05, 1.14, 38.65], [6.62, 0.12, 38.66], [4.55, 2.16, 38.66], [0.01, 4.7, 38.65], [2.07, 6.75, 38.65], [7.13, 2.67, 36.06], [2.58, 4.19, 36.06], [4.04, 8.78, 36.06], [8.58, 7.26, 36.05], [5.58, 5.72, 35.12], [1.04, 1.14, 35.12], [1.04, 5.72, 33.3], [5.58, 1.14, 33.3], [8.58, 8.78, 32.36], [4.04, 7.26, 32.36], [2.59, 2.67, 32.36], [7.12, 4.19, 32.36], [1.07, 5.72, 29.8], [5.54, 1.13, 29.83], [2.06, 0.1, 29.77], [0.06, 2.17, 29.76], [4.55, 4.71, 29.77], [6.6, 6.75, 29.78], [2.64, 2.81, 26.93], [7.21, 4.04, 27.32], [8.52, 8.67, 27.18], [3.97, 7.36, 27.07], [1.03, 5.79, 26.4], [5.57, 1.17, 26.53]], "relaxed_positions_A": [[9.08, 1.64, 6.64], [1.51, 2.24, 7.62], [9.08, 3.31, 8.47], [1.51, 0.95, 9.08], [9.08, 0.0, 9.96], [1.51, 3.66, 10.85], [0.0, 1.37, 11.37], [1.51, 2.29, 12.27], [0.0, 3.2, 13.17], [1.51, 0.9, 13.66], [0.0, 0.0, 14.56], [1.51, 3.68, 15.47], [0.0, 1.39, 15.95], [1.51, 2.29, 16.85], [0.0, 3.2, 17.76], [1.51, 0.9, 18.24], [0.0, 0.0, 19.15], [1.51, 3.71, 20.08], [0.01, 1.4, 20.57], [1.53, 2.35, 21.48], [9.06, 3.21, 22.41], [1.56, 0.88, 22.76], [0.03, 0.01, 23.63], [1.69, 3.29, 24.49], [9.08, 6.22, 6.64], [1.51, 6.82, 7.62], [9.08, 7.89, 8.47], [1.51, 5.54, 9.08], [9.08, 4.59, 9.96], [1.51, 8.25, 10.85], [0.0, 5.96, 11.37], [1.51, 6.88, 12.27], [0.0, 7.78, 13.17], [1.51, 5.49, 13.66], [0.0, 4.59, 14.56], [1.51, 8.27, 15.47], [0.0, 5.97, 15.95], [1.51, 6.88, 16.85], [0.0, 7.78, 17.76], [1.51, 5.49, 18.24], [0.0, 4.59, 19.15], [1.51, 8.24, 20.04], [9.05, 5.96, 20.55], [1.51, 6.82, 21.42], [0.05, 7.76, 22.35], [1.52, 5.43, 22.83], [0.07, 4.53, 23.92], [1.44, 0.07, 25.05], [3.03, 1.64, 6.64], [4.54, 2.24, 7.62], [3.03, 3.31, 8.47], [4.54, 0.95, 9.08], [3.03, 0.0, 9.96], [4.54, 3.66, 10.85], [3.03, 1.37, 11.37], [4.54, 2.29, 12.27], [3.03, 3.2, 13.17], [4.54, 0.9, 13.66], [3.03, 0.0, 14.56], [4.54, 3.68, 15.47], [3.03, 1.39, 15.95], [4.54, 2.29, 16.85], [3.03, 3.2, 17.76], [4.54, 0.9, 18.24], [3.03, 0.0, 19.15], [4.55, 3.66, 20.05], [3.02, 1.4, 20.53], [4.55, 2.25, 21.44], [3.12, 3.22, 22.37], [4.52, 0.88, 22.9], [3.03, 9.14, 23.78], [4.6, 4.5, 25.04], [3.03, 6.22, 6.64], [4.54, 6.82, 7.62], [3.03, 7.89, 8.47], [4.54, 5.54, 9.08], [3.03, 4.59, 9.96], [4.54, 8.25, 10.85], [3.03, 5.96, 11.37], [4.54, 6.88, 12.27], [3.03, 7.78, 13.17], [4.54, 5.49, 13.66], [3.03, 4.59, 14.56], [4.54, 8.27, 15.47], [3.03, 5.97, 15.95], [4.54, 6.88, 16.85], [3.03, 7.78, 17.76], [4.54, 5.49, 18.24], [3.03, 4.59, 19.15], [4.54, 8.29, 20.08], [3.05, 5.98, 20.53], [4.54, 6.92, 21.48], [2.94, 7.77, 22.37], [4.52, 5.5, 22.81], [3.01, 4.61, 23.82], [4.39, 7.95, 24.52], [6.05, 1.64, 6.64], [7.57, 2.24, 7.62], [6.05, 3.31, 8.47], [7.57, 0.95, 9.08], [6.05, 0.0, 9.96], [7.57, 3.66, 10.85], [6.05, 1.37, 11.37], [7.57, 2.29, 12.27], [6.05, 3.2, 13.17], [7.57, 0.9, 13.66], [6.05, 0.0, 14.56], [7.57, 3.68, 15.47], [6.05, 1.39, 15.95], [7.57, 2.29, 16.85], [6.05, 3.2, 17.76], [7.57, 0.9, 18.24], [6.05, 0.0, 19.15], [7.56, 3.68, 20.07], [6.07, 1.37, 20.56], [7.57, 2.29, 21.47], [6.03, 3.17, 22.37], [7.57, 0.97, 22.93], [6.03, 9.12, 23.94], [7.47, 3.85, 24.74], [6.05, 6.22, 6.64], [7.57, 6.82, 7.62], [6.05, 7.89, 8.47], [7.57, 5.54, 9.08], [6.05, 4.59, 9.96], [7.57, 8.25, 10.85], [6.05, 5.96, 11.37], [7.57, 6.88, 12.27], [6.05, 7.78, 13.17], [7.57, 5.49, 13.66], [6.05, 4.59, 14.56], [7.57, 8.27, 15.47], [6.05, 5.97, 15.95], [7.57, 6.88, 16.85], [6.05, 7.78, 17.76], [7.57, 5.49, 18.24], [6.05, 4.59, 19.15], [7.57, 8.27, 20.07], [6.05, 5.98, 20.57], [7.56, 6.88, 21.48], [6.08, 7.81, 22.4], [7.57, 5.55, 22.94], [6.03, 4.56, 23.67], [7.73, 8.35, 24.68], [1.0, 5.72, 50.94], [5.54, 1.13, 50.94], [8.4, 8.6, 50.05], [3.86, 7.43, 50.06], [2.68, 2.85, 50.05], [7.22, 4.01, 50.05], [1.0, 5.72, 47.47], [5.54, 1.13, 47.47], [2.01, 0.1, 47.56], [-0.01, 2.17, 47.56], [4.53, 4.69, 47.56], [6.55, 6.75, 47.56], [2.54, 2.67, 44.93], [7.08, 4.19, 44.93], [8.54, 8.77, 44.93], [4.0, 7.25, 44.92], [1.0, 5.72, 43.99], [5.54, 1.13, 43.99], [5.54, 5.72, 42.17], [1.0, 1.13, 42.17], [4.0, 8.78, 41.23], [8.54, 7.25, 41.23], [7.09, 2.67, 41.23], [2.54, 4.19, 41.23], [5.54, 5.72, 38.64], [1.0, 1.13, 38.64], [6.57, 0.11, 38.64], [4.51, 2.15, 38.64], [-0.03, 4.7, 38.64], [2.03, 6.74, 38.63], [7.08, 2.67, 36.04], [2.54, 4.19, 36.04], [4.0, 8.77, 36.05], [8.54, 7.25, 36.04], [5.54, 5.72, 35.1], [1.0, 1.13, 35.11], [1.0, 5.72, 33.28], [5.54, 1.13, 33.28], [8.54, 8.78, 32.34], [4.0, 7.25, 32.35], [2.55, 2.67, 32.35], [7.08, 4.19, 32.34], [1.04, 5.72, 29.77], [5.49, 1.12, 29.8], [2.01, 0.1, 29.73], [-0.0, 2.17, 29.72], [4.52, 4.7, 29.74], [6.56, 6.75, 29.73], [2.5, 2.72, 26.96], [7.14, 4.06, 27.28], [8.49, 8.69, 27.17], [4.0, 7.28, 27.04], [1.02, 5.8, 26.36], [5.48, 1.19, 26.46]], "largest_force_eV_per_A": 0.042}, "run_times": ["structure search with the learned potential PET-MAD and D3 (198 atoms): 424 s on 16 vCPUs (AMD EPYC).", "r²SCAN+rVV10 potentials and edges of a bulk crystal in our DFT code, 2 runs (6 to 18 atoms): 3 to 13 s each on 16 vCPUs (AMD EPYC).", "HSE06 band edges of a bulk crystal in our DFT code, 2 runs (6 to 18 atoms): 5 to 25 s each on 16 vCPUs (AMD EPYC, Intel Xeon).", "r²SCAN+rVV10 relaxation of a slab in our DFT code, 3 runs (54 to 198 atoms): 103 to 1,415 s each on 16 vCPUs (Intel Xeon).", "r²SCAN+rVV10 single point of a slab in our DFT code, 3 runs (54 to 198 atoms): 65 to 583 s each on 16 vCPUs (Intel Xeon)."]}